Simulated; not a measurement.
{"formula": "Ba3Al2S6", "space_group": "C2/c", "property": "orbital make-up of the electronic states", "method": {"name": "r²SCAN+rVV10, with Löwdin's projections of the states", "program": "our DFT code", "known_error": "In our tests on 61 crystals, our DFT code and VASP agreed within 0.05 eV on a centre and 1 point on a share nine times in ten, but another choice of orbitals often changes a share by 10 to 60% of itself, and typically moves a centre by 0.1 eV, or by 0.3 for an early metal's d and 0.7 for a metal's p."}, "notes": ["Our DFT code projects the states on free atoms' orbitals, made orthogonal by Löwdin's method, and our own script averages over energy, so counts and shares are approximate.", "A shell's centre is the mean energy of the middle 80% of its filled states, over all its element's atoms, and its marks are the means around their 10% and 90% points. Its count includes its share of the bonds, so a formally empty shell has one too.", "Energies are from the valence-band top, and states are counted down to −17 eV. A shell may have gaps between its marks, so its centre is a mean and needn't be a level. Weight in a distant band can pull a mark far out, and the centre too.", "The shares of the highest filled and the lowest empty state are means over any states that are degenerate with them. Those within 0.3 eV can differ, since a flatter band nearby can outweigh that state.", "The rest of the states lies in shells that aren't named, such as most elements' outer s, or in no orbital, as between the atoms. Most metals' empty p shells aren't projected on, so their neighbours' counts and shares take in part of that weight.", "The empty d shell of Ba is projected on for the shares, and not for the counts.", "The d shell of Ba is wide enough to take in part of the neighbours' states, so its weight in the filled states can be too high.", "These states are calculated without spin–orbit coupling, which would split Ba 5p.", "The remaining notes are on the crystal's structure and ground state.", "The gap in r²SCAN+rVV10 is typically 20 to 30% too narrow, by our tests."], "structure": {"cell": {"a": 9.053, "b": 14.452, "c": 8.983, "beta": 91.94}, "sites": [["Ba", "4e", 0, 0.0358, 0.25], ["Ba", "8f", 0.0987, 0.3627, 0.01], ["Al", "8f", 0.1831, 0.1652, 0.5672], ["S", "8f", 0.0587, 0.1433, 0.9565], ["S", "8f", 0.1833, 0.4503, 0.3366], ["S", "8f", 0.2273, 0.3069, 0.6675]], "relaxed_in": "r²SCAN+rVV10", "starting_structure": "a guess, made by putting other elements into another crystal's structure, and relaxing or resizing it with learned potentials"}, "values": {"filled_shells": {"Ba 5p": {"electrons_per_atom": 6.0, "centre_eV": -11.92, "lower_mark_eV": -12.7, "upper_mark_eV": -10.8}, "Al 3p": {"electrons_per_atom": 1.7, "centre_eV": null, "lower_mark_eV": null, "upper_mark_eV": -1.9}, "S 3p": {"electrons_per_atom": 5.1, "centre_eV": -1.62, "lower_mark_eV": -3.8, "upper_mark_eV": -0.5}}, "shares_within_0.3_eV_of_the_valence_band_top_percent": {"S 3p": 92, "Ba 5d": 4, "Al 3p": 1, "the rest": 3}, "shares_within_0.3_eV_of_the_conduction_band_bottom_percent": {"Ba 5d": 76, "Al 3p": 6, "S 3p": 5, "the rest": 13}, "shares_of_the_highest_filled_state_percent": {"S 3p": 94, "Ba 5d": 3, "the rest": 3}, "shares_of_the_lowest_empty_state_percent": {"Ba 5d": 77, "Al 3p": 8, "S 3p": 3, "the rest": 12}}, "ground_state": {"method": "r²SCAN+rVV10", "program": "our DFT code", "energy_above_hull_meV_per_atom": 3, "magnetic_order": "none"}, "notes_on_the_results": {"notes": ["Part of Al 3p lies far down, among the s bands, which pull its lower mark down to −12.6 eV, and can pull its centre too, which comes out at −6.30 eV, so neither is given as a value.", "The highest energy at which Ba 5p holds most of the states is −11.33 eV, with no empty range between that and the next filled states."]}, "run_times": {"this_property": ["Our DFT code, r²SCAN+rVV10 single point with density of states, 2 runs (22 atoms, 48 k-points, 448-point k-mesh for the density of states): 59 to 70 s each on 16 vCPUs (AMD EPYC).", "Of these, the runs added for the analysis of the shells (methods run: r²SCAN+rVV10) used 16 vCPU-minutes.", "Of these, the runs added for the analysis of the band edges (methods run: r²SCAN+rVV10) used 19 vCPU-minutes.", "A calculation may also rest on runs that weren't added for it."]}}